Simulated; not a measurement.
{"property": "nucleation of a metal on a surface: a small cluster, flat against heaped", "metal": "Mo", "atoms": 5, "substrate": "Pt(111)", "series": ["Mo clusters on Pt(111), by the number of atoms", "Clusters of 5 atoms on Pt(111), by the metal", "Clusters of 5 Mo atoms, by the substrate"], "slab": "The slab was cut from the bulk crystal, and its lowest 32 atoms are held. Its cell has 64 atoms.", "method": "Plane-wave PAW DFT, with a dipole correction, a 3×3 k-mesh and 0.15 eV of Gaussian smearing, from which the energies are extrapolated to none. r²SCAN+rVV10 (cutoff 570 eV) chose the structures. RPBE (420 eV) and PBEsol (420 eV) relaxed those again wherever they give a value, with no wider search. Each of these has its own lattice constant. In the DFT code each final energy had a search for lower electronic states with collinear spins, which doesn't try every magnetic order. There is no spin–orbit, zero-point or thermal term, and no vibrations were calculated. The free atom is in each method's lowest state, which needn't be the real atom's.", "search": "The learned potentials PET-MAD-S v1.6.0 and PET-OMat-S v1.0.0 (with D3) relaxed 200 random, grown and altered starts, and any that split or came within 4.3 Å of its periodic image was dropped. r²SCAN+rVV10 at 450 eV on a 2×2 k-mesh shifted off Γ began to relax 18 of their low structures, and went on with 8, of which 4 had the full settings. A potential also chose some of the relaxations' steps, but every structure here ends on DFT's own forces (at most 0.06 eV/Å, or 0.08 in the other relaxed methods).", "definitions": "A cluster is heaped if an atom sits on top of others, or stands over 1.2 Å above one and clearly further from the slab, so an upright one counts. Any other is called flat, and can be tilted, puckered or even three-dimensional. Either may be a saddle. One under which a bond of the slab has parted counts apart, as reacted. Reactions, alloying and defects weren't searched for. But for their difference, the energies are of the lower of flat and heaped, and a positive binding is a gain.", "known_errors": "This method missed our own marks against measurements. In r²SCAN+rVV10, dimers' binding on metals had a median error of 47% (0.09 eV; always guessing the measured median gives 34%), too strong in 6 of 14, with the right sign in 10 of 11 changes over 0.1 eV. Lone atoms' binding, nearly all on metals, had a median error of 26% (0.53 eV; always guessing the measured median gives 15%), too strong in 21 of 26, with the right sign in 48 of 62 changes over 0.1 eV. Whether the flat cluster of six is the lower gave the observed wetting in 50 of 59 pairs, and wrongly said 'wets' in 9 and 'does not wet' in 0, while guessing that metals alone are wetted gets 50. No nitride, silica or passivated face was among these. A search of twice the effort from another seed, on 25 random pairs of this sort, ended over 0.1 eV lower for 8 of 129 structures and as much higher for 1 (by at most 1.2 eV, or 11% of that one's binding against free atoms). It found 6 forms that the first hadn't, and missed 3. With a denser mesh (and a metal one layer thicker) or a wider sheet, the binding per atom of 12 clusters of four against free atoms moved by at most 0.09 eV (2%). Heaped less flat moved by at most 0.11 eV (10% of its mean size), but for one case whose new search missed the lowest heap, by 2.0 eV.", "doubts": ["Some of these results are doubtful; see the notes after them."], "energies_eV": {"heaped less flat, for the whole cluster (positive if flat is lower)": {"r²SCAN+rVV10": 0.61, "RPBE": 0.32, "PBEsol": 0.63}, "binding per atom, against lone adatoms": {"r²SCAN+rVV10": 0.47, "RPBE": 0.38, "PBEsol": 0.61}, "binding of the last atom, against a lone adatom": {"r²SCAN+rVV10": 0.35, "RPBE": 0.26, "PBEsol": 0.54}, "energy per atom over the bulk metal": {"r²SCAN+rVV10": 1.02, "RPBE": 0.96, "PBEsol": 1.07}, "binding per atom, against free atoms": {"r²SCAN+rVV10": 4.97, "RPBE": 4.69, "PBEsol": 6.05}, "binding against two clusters, of 3 and 2 atoms": {"r²SCAN+rVV10": 0.71, "RPBE": 0.56, "PBEsol": 0.91}}, "agreement_on_the_sign": {"heaped less flat, for the whole cluster (positive if flat is lower)": "all 3 methods agree", "binding per atom, against lone adatoms": "all 3 methods agree"}, "reacted_over_the_lowest_intact_in_r²SCAN+rVV10_eV": -1.0, "structures_in_r²SCAN+rVV10": {"surface_cell_ang": [[11.1, 0.0], [5.55, 9.62]], "flat": {"shape": "planar", "raised_atoms": 0, "distances_between_neighbours_ang": [2.37, 2.38, 2.52, 2.52, 2.59, 2.64, 2.64], "each_atom's_nearest_in_the_slab_ang": ["Pt 2.53, Pt 2.56, Pt 2.74", "Pt 2.61, Pt 2.61, Pt 2.66", "Pt 2.60, Pt 2.64, Pt 2.67", "Pt 2.54, Pt 2.56, Pt 2.74", "Pt 2.60, Pt 2.64, Pt 2.67"], "heights_over_the_clean_slab's_highest_atom_but_H_ang": [2.05, 2.02, 2.07, 2.06, 2.07], "largest_move_of_a_slab_atom_but_H_ang": 0.18, "bader_charge_e": 2.7, "atoms'_Hirshfeld_moments_muB": [0.5, 0.1, -0.3, 0.5, -0.3], "moment_of_the_cell_muB": -2.1, "work_function_eV": 4.02, "binding_within_the_cluster_lifted_off_and_frozen_eV": 8.01, "binding_of_that_frozen_cluster_to_the_slab_eV": 16.82, "distance_to_its_periodic_image_ang": 6.1, "atoms_from_its_middle_ang": ["Mo -1.92 1.79 0.00", "Mo -0.89 -0.51 -0.03", "Mo 0.46 1.76 0.02", "Mo 0.59 -2.55 0.00", "Mo 1.76 -0.48 0.02"], "nearest_slab_atoms_ang": ["Pt -0.85 2.83 -2.05", "Pt 2.03 -2.15 -2.05", "Pt -2.39 0.28 -2.02", "Pt -0.95 -2.21 -2.02", "Pt 0.52 0.30 -2.13", "Pt 3.37 0.34 -1.90", "Pt 1.98 2.74 -1.90", "Pt -3.66 2.74 -1.88", "Pt 0.54 -4.54 -1.88"]}, "heaped": {"shape": "three-dimensional", "raised_atoms": 1, "distances_between_neighbours_ang": [2.38, 2.38, 2.5, 2.5, 2.51, 2.51, 2.63, 2.89, 2.93], "each_atom's_nearest_in_the_slab_ang": ["Pt 2.57, Pt 2.64, Pt 2.74", "Pt 2.54, Pt 2.54, Pt 2.74", "Pt 4.03", "Pt 2.56, Pt 2.64, Pt 2.74", "Pt 2.59, Pt 2.60, Pt 2.60"], "heights_over_the_clean_slab's_highest_atom_but_H_ang": [2.05, 2.04, 3.93, 2.05, 2.08], "largest_move_of_a_slab_atom_but_H_ang": 0.25, "bader_charge_e": 2.39, "atoms'_Hirshfeld_moments_muB": [-0.1, 0.6, 0.0, -0.1, 0.3], "moment_of_the_cell_muB": 0.6, "work_function_eV": 3.76, "binding_within_the_cluster_lifted_off_and_frozen_eV": 9.79, "binding_of_that_frozen_cluster_to_the_slab_eV": 14.44, "distance_to_its_periodic_image_ang": 7.8, "atoms_from_its_middle_ang": ["Mo 1.45 -0.03 -0.38", "Mo 0.00 -2.09 -0.39", "Mo 0.00 0.14 1.50", "Mo -1.45 -0.03 -0.38", "Mo 0.00 2.01 -0.35"], "nearest_slab_atoms_ang": ["Pt 1.52 -1.87 -2.42", "Pt -1.52 -1.87 -2.42", "Pt -2.91 0.65 -2.37", "Pt 2.90 0.65 -2.38", "Pt 0.00 0.57 -2.51", "Pt 1.44 3.02 -2.27", "Pt -1.44 3.02 -2.27", "Pt -0.01 -4.15 -2.19"]}, "reacted": {"shape": "three-dimensional", "distances_between_neighbours_ang": [2.32, 2.41, 2.47, 2.48, 2.52, 2.61, 2.79, 3.16], "each_atom's_nearest_in_the_slab_ang": ["Pt 2.56, Pt 2.62, Pt 2.79", "Pt 2.58, Pt 2.68", "Pt 2.61, Pt 2.68, Pt 2.70, Pt 2.72, Pt 2.74, Pt 2.77", "Pt 2.65, Pt 2.70", "Pt 2.58, Pt 2.60, Pt 2.82"], "heights_over_the_clean_slab's_highest_atom_but_H_ang": [1.92, 2.28, -0.09, 2.13, 2.15], "slab_bonds_parted": {"Pt–Pt": 10}, "largest_move_of_a_slab_atom_but_H_ang": 2.78, "bader_charge_e": 3.09, "atoms'_Hirshfeld_moments_muB": [0.0, 0.0, 0.0, 0.0, 0.0], "moment_of_the_cell_muB": 0.0, "work_function_eV": 4.14, "distance_to_its_periodic_image_ang": 7.4, "atoms_from_its_middle_ang": ["Mo 1.30 1.39 0.24", "Mo -1.11 0.96 0.60", "Mo 0.78 0.06 -1.77", "Mo 0.72 -1.14 0.45", "Mo -1.69 -1.28 0.47"], "nearest_slab_atoms_ang": ["Pt 2.14 2.57 -1.87", "Pt -0.57 -2.30 -1.62", "Pt -2.03 0.15 -1.67", "Pt 2.15 -0.64 -3.88", "Pt 3.35 3.02 0.36", "Pt 2.19 -2.26 -1.44", "Pt -0.61 -0.65 -3.95", "Pt -0.57 2.61 -1.44", "Pt 3.46 0.15 -1.46", "Pt 0.75 1.75 -3.96", "Pt -3.41 -2.26 -1.53"]}}, "lone_adatom": {"binding_against_the_free_atom_eV": {"r²SCAN+rVV10": 4.5, "RPBE": 4.3, "PBEsol": 5.44}, "in_r²SCAN+rVV10": {"each_atom's_nearest_in_the_slab_ang": ["Pt 2.32, Pt 2.32, Pt 2.32"], "heights_over_the_clean_slab's_highest_atom_but_H_ang": [1.55], "largest_move_of_a_slab_atom_but_H_ang": 0.28, "bader_charge_e": 1.04, "atoms'_Hirshfeld_moments_muB": [0.0], "moment_of_the_cell_muB": 0.0, "work_function_eV": 4.85}}, "free_atom's_unpaired_electrons": {"r²SCAN+rVV10": 6.0, "RPBE": 6.0, "PBEsol": 6.0}, "bulk_metal_cohesive_energy_eV": {"r²SCAN+rVV10": 5.99, "RPBE": 5.65, "PBEsol": 7.12}, "clean_slab_in_r²SCAN+rVV10": {"work_function_eV": 5.83}, "other_runs": "Those of the lone adatom, the clean slab and the other references are in this pair's record of two atoms, and each smaller cluster's in its own.", "notes_on_the_results": {"doubts": ["With 5 Mo a reacted structure lies lower in r²SCAN+rVV10, so the intact ones that the energies use are only metastable.", "The program questioned the state or energy of the lone adatom in r²SCAN+rVV10 (unconfirmed_nonmagnetic_state), the flat cluster of 4 in r²SCAN+rVV10 (unconfirmed_nonmagnetic_state), the heaped cluster of 4 in r²SCAN+rVV10 (unconfirmed_nonmagnetic_state), the flat cluster in r²SCAN+rVV10 (unconfirmed_state), the heaped cluster in r²SCAN+rVV10 (unconfirmed_state) and the clean slab in r²SCAN+rVV10 (unconfirmed_nonmagnetic_state)."]}, "run_times": ["search for a cluster's structures on the learned potential PET-MAD-S v1.6.0 (69 atoms): 733 s on 8 vCPUs (AMD EPYC).", "search for a cluster's structures on the learned potential PET-OMat-S v1.0.0 (69 atoms): 391 s on 8 vCPUs (AMD EPYC).", "r²SCAN+rVV10 points of a first look at a cluster (first steps chosen on PET-MAD-S v1.6.0, corrected to them), in the DFT code, 10 runs (69 atoms): 328 to 892 s each on 8 vCPUs (AMD EPYC, Intel Xeon).", "r²SCAN+rVV10 points of a first look at a cluster (first steps chosen on PET-OMat-S v1.0.0, corrected to them), in the DFT code, 8 runs (69 atoms): 245 to 1,080 s each on 8 vCPUs (AMD EPYC, Intel Xeon).", "r²SCAN+rVV10 points that relax a cluster (first steps chosen on PET-MAD-S v1.6.0, corrected to them), in the DFT code, 5 runs (69 atoms): 142 to 1,210 s each on 8 vCPUs (AMD EPYC, Intel Xeon).", "r²SCAN+rVV10 points that relax a cluster, with the search for lower states (first steps chosen on PET-MAD-S v1.6.0, corrected to them), in the DFT code, 3 runs (69 atoms): 2,743 to 6,513 s each on 16 vCPUs (AMD EPYC, Intel Xeon).", "r²SCAN+rVV10 points that relax a cluster, with the search for lower states (first steps chosen on PET-OMat-S v1.0.0, corrected to them), in the DFT code (69 atoms): 2,935 s on 16 vCPUs (AMD EPYC).", "RPBE points that relax a cluster, with the search for lower states (first steps chosen on PET-MAD-S v1.6.0, corrected to them), in the DFT code, 2 runs (69 atoms): 380 to 510 s each on 16 vCPUs (AMD EPYC).", "PBEsol points that relax a cluster, with the search for lower states (first steps chosen on PET-MAD-S v1.6.0, corrected to them), in the DFT code, 2 runs (69 atoms): 380 to 807 s each on 16 vCPUs (AMD EPYC, Intel Xeon).", "r²SCAN+rVV10 single points of a cluster lifted off its slab, with the search for lower states, in the DFT code, 2 runs (5 atoms): 331 to 548 s each on 8 vCPUs (AMD EPYC)."]}